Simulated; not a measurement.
{"series": "Reactions of IrCl3 in the gas: oxidative addition", "what_changes": "the other molecule", "about": "These values are gathered from the members' own records, and the series may have further members that aren't given here. A pair of members is compared in the methods that have both. The methods disagree on it if two put it in opposite orders, each by more than any stated margin, and it's otherwise too close to tell if one is within that margin. Signs are counted likewise. A percentage is null where the mean size is within the margin. Agreement between methods doesn't show that they're right.", "quantities": [{"quantity": "the reaction's enthalpy at 298 K, in kJ/mol", "methods_and_checks": ["Single points in def2-TZVPD in PySCF, on ωB97X-D3(BJ) structures (or in a few cases ωB97X-V's) that the learned potential OrbMol-v2 proposed, with harmonic thermal terms. Each is one reaction of free molecules in the gas, which was listed by rule, and the pair may react faster in another way. Against measurements on small molecules, ωB97M-V missed three of our five marks. Its reaction enthalpies are off by 7 kJ/mol on average (8%) in 27 cases with no transition metal, which passed, and by 20 (24%) in 14 with one, which missed. Its 16 rates of abstraction are off threefold on average, which passed. Its 12 other rates are off twentyfold, and their changes between like cases by 106%, which missed. The worst are its only two of transition metals: Ti(NMe2)4 with NH3 is ten million times too slow, for no known reason, and Fe(CO)4 with H2, which changes spin, 20,000 times too fast. Its 20 activation energies are off by 7 kJ/mol (42%), which missed. In that order CCSD(T), which lacks that Ti case, is off by 6%, 16%, elevenfold, eightfold and 21%. Four more cases have no calculated rate. Nearly all the rates are of silanes and germanes, and none is of Mo, W, Ru, Rh or Ir, nor of an exchange between centres, a silylation, an addition to an oxo or a transfer of O."], "members": [{"member": "IrCl3 + CH3CH2I → Ir(C2H5)Cl3I (IrCl3 as a triplet)", "note": "Its own record has doubts.", "ωB97M-V": -79.8, "PW6B95-D3(BJ)": -90.1, "PBE0-D3(BJ)": -91.5, "r²SCAN-D4": -98.5}, {"member": "IrCl3 + CH3OH → IrH(CH3O)Cl3 (IrCl3 as a triplet) (IrH(CH3O)Cl3 as a triplet)", "note": "Its own record has doubts.", "ωB97M-V": -10.0, "PW6B95-D3(BJ)": -25.7, "PBE0-D3(BJ)": -34.9, "r²SCAN-D4": -71.0}, {"member": "IrCl3 + CH4 → IrH(CH3)Cl3 (IrCl3 as a triplet)", "note": "Its own record has doubts.", "ωB97M-V": 13.9, "PW6B95-D3(BJ)": 16.2, "PBE0-D3(BJ)": 6.5, "r²SCAN-D4": -2.1}, {"member": "IrCl3 + H2 → IrH2Cl3 (IrCl3 as a triplet)", "note": "Its own record has doubts.", "ωB97M-V": -51.6, "PW6B95-D3(BJ)": -45.0, "PBE0-D3(BJ)": -56.1, "r²SCAN-D4": -55.1}, {"member": "IrCl3 + H2O → IrH(OH)Cl3 (IrCl3 as a triplet) (IrH(OH)Cl3 as a triplet)", "note": "Its own record has doubts.", "ωB97M-V": 10.3, "PW6B95-D3(BJ)": -2.1, "PBE0-D3(BJ)": -12.9, "r²SCAN-D4": -46.4}, {"member": "IrCl3 + HCl → IrHCl4 (IrCl3 as a triplet) (IrHCl4 as a triplet)", "note": "Its own record has doubts.", "ωB97M-V": -8.3, "PW6B95-D3(BJ)": -29.6, "PBE0-D3(BJ)": -40.4, "r²SCAN-D4": -70.0}, {"member": "IrCl3 + HI → IrHCl3I (IrCl3 as a triplet) (IrHCl3I as a triplet)", "note": "Its own record has doubts.", "ωB97M-V": -61.1, "PW6B95-D3(BJ)": -71.3, "PBE0-D3(BJ)": -76.3, "r²SCAN-D4": -78.0}, {"member": "IrCl3 + N2H4 → Ir(NH2)2Cl3 (IrCl3 as a triplet)", "note": "Its own record has doubts.", "ωB97M-V": -271.7, "PW6B95-D3(BJ)": -271.8, "PBE0-D3(BJ)": -279.8, "r²SCAN-D4": -306.7}, {"member": "IrCl3 + NH3 → IrH(NH2)Cl3 (IrCl3 as a triplet)", "note": "Its own record has doubts.", "ωB97M-V": -43.3, "PW6B95-D3(BJ)": -39.4, "PBE0-D3(BJ)": -48.7, "r²SCAN-D4": -62.8}, {"member": "IrCl3 + Si2H6 → Ir(SiH3)2Cl3 (IrCl3 as a triplet)", "note": "Its own record has doubts.", "ωB97M-V": -175.3, "PW6B95-D3(BJ)": -172.0, "PBE0-D3(BJ)": -165.3, "r²SCAN-D4": -157.3}, {"member": "IrCl3 + SiH2Cl2 → Ir(SiH2Cl)Cl4 (IrCl3 as a triplet) (Ir(SiH2Cl)Cl4 as a triplet)", "note": "Its own record has doubts.", "ωB97M-V": -7.5, "PW6B95-D3(BJ)": -26.6, "PBE0-D3(BJ)": -32.9, "r²SCAN-D4": -46.3}, {"member": "IrCl3 + SiH4 → IrH(SiH3)Cl3 (IrCl3 as a triplet)", "note": "Its own record has doubts.", "ωB97M-V": -113.7, "PW6B95-D3(BJ)": -106.1, "PBE0-D3(BJ)": -111.3, "r²SCAN-D4": -100.8}], "agreement": {"margin": 4.0, "all methods": {"on_each_member's_sign": {"agree": 10, "disagree": 1, "too_close_to_tell": 1}, "on_each_pair's_order": {"agree": 55, "disagree": 5, "too_close_to_tell": 6}}, "PW6B95-D3(BJ) against ωB97M-V": {"on_each_member's_sign": {"agree": 11, "disagree": 0, "too_close_to_tell": 1}, "on_each_pair's_order": {"agree": 62, "disagree": 0, "too_close_to_tell": 4}, "mean_difference": -5.45, "mean_absolute_difference_as_percent_of_the_mean_size": 13.3, "mean_absolute_difference_in_changes_between_members_as_percent_of_their_mean_size": 13.4}, "PBE0-D3(BJ) against ωB97M-V": {"on_each_member's_sign": {"agree": 11, "disagree": 1}, "on_each_pair's_order": {"agree": 62, "disagree": 0, "too_close_to_tell": 4}, "mean_difference": -12.1, "mean_absolute_difference_as_percent_of_the_mean_size": 20.1, "mean_absolute_difference_in_changes_between_members_as_percent_of_their_mean_size": 16.0}, "r²SCAN-D4 against ωB97M-V": {"on_each_member's_sign": {"agree": 10, "disagree": 1, "too_close_to_tell": 1}, "on_each_pair's_order": {"agree": 55, "disagree": 5, "too_close_to_tell": 6}, "mean_difference": -24.7, "mean_absolute_difference_as_percent_of_the_mean_size": 42.4, "mean_absolute_difference_in_changes_between_members_as_percent_of_their_mean_size": 34.3}}}, {"quantity": "the enthalpy of the fastest path's highest saddle over the free reactants at 298 K, in kJ/mol", "methods_and_checks": ["Single points in def2-TZVPD in PySCF, on ωB97X-D3(BJ) structures (or in a few cases ωB97X-V's) that the learned potential OrbMol-v2 proposed, with harmonic thermal terms. Each is one reaction of free molecules in the gas, which was listed by rule, and the pair may react faster in another way. Against measurements on small molecules, ωB97M-V missed three of our five marks. Its reaction enthalpies are off by 7 kJ/mol on average (8%) in 27 cases with no transition metal, which passed, and by 20 (24%) in 14 with one, which missed. Its 16 rates of abstraction are off threefold on average, which passed. Its 12 other rates are off twentyfold, and their changes between like cases by 106%, which missed. The worst are its only two of transition metals: Ti(NMe2)4 with NH3 is ten million times too slow, for no known reason, and Fe(CO)4 with H2, which changes spin, 20,000 times too fast. Its 20 activation energies are off by 7 kJ/mol (42%), which missed. In that order CCSD(T), which lacks that Ti case, is off by 6%, 16%, elevenfold, eightfold and 21%. Four more cases have no calculated rate. Nearly all the rates are of silanes and germanes, and none is of Mo, W, Ru, Rh or Ir, nor of an exchange between centres, a silylation, an addition to an oxo or a transfer of O."], "members": [{"member": "IrCl3 + CH3CH2I → Ir(C2H5)Cl3I (IrCl3 as a triplet)", "note": "Its own record has doubts.", "ωB97M-V": -12.6, "PW6B95-D3(BJ)": -26.6, "PBE0-D3(BJ)": -30.2, "r²SCAN-D4": -39.5}, {"member": "IrCl3 + CH3OH → IrH(CH3O)Cl3 (IrCl3 as a triplet) (IrH(CH3O)Cl3 as a triplet)", "note": "Its own record has doubts.", "ωB97M-V": 56.9, "PW6B95-D3(BJ)": 47.3, "PBE0-D3(BJ)": 38.6, "r²SCAN-D4": 7.4}, {"member": "IrCl3 + CH4 → IrH(CH3)Cl3 (IrCl3 as a triplet)", "note": "Its own record has doubts.", "ωB97M-V": 32.6, "PBE0-D3(BJ)": 19.2, "r²SCAN-D4": 9.6}, {"member": "IrCl3 + H2 → IrH2Cl3 (IrCl3 as a triplet)", "note": "Its own record has doubts.", "ωB97M-V": -6.4, "PW6B95-D3(BJ)": -10.5, "PBE0-D3(BJ)": -27.1, "r²SCAN-D4": -43.4}, {"member": "IrCl3 + H2O → IrH(OH)Cl3 (IrCl3 as a triplet) (IrH(OH)Cl3 as a triplet)", "note": "Its own record has doubts.", "ωB97M-V": 65.0, "PW6B95-D3(BJ)": 57.0, "PBE0-D3(BJ)": 46.8, "r²SCAN-D4": 18.1}, {"member": "IrCl3 + HCl → IrHCl4 (IrCl3 as a triplet) (IrHCl4 as a triplet)", "note": "Its own record has doubts.", "ωB97M-V": 14.5, "PW6B95-D3(BJ)": -4.3, "PBE0-D3(BJ)": -15.7, "r²SCAN-D4": -40.3}, {"member": "IrCl3 + HI → IrHCl3I (IrCl3 as a triplet) (IrHCl3I as a triplet)", "note": "Its own record has doubts.", "ωB97M-V": -33.9, "PBE0-D3(BJ)": -46.0, "r²SCAN-D4": -50.9}, {"member": "IrCl3 + N2H4 → Ir(NH2)2Cl3 (IrCl3 as a triplet)", "note": "Its own record has doubts.", "ωB97M-V": -35.8, "PW6B95-D3(BJ)": -38.6, "PBE0-D3(BJ)": -44.5, "r²SCAN-D4": -69.3}, {"member": "IrCl3 + NH3 → IrH(NH2)Cl3 (IrCl3 as a triplet)", "note": "Its own record has doubts.", "ωB97M-V": -5.2, "PW6B95-D3(BJ)": -8.6, "PBE0-D3(BJ)": -21.5, "r²SCAN-D4": -37.9}, {"member": "IrCl3 + Si2H6 → Ir(SiH3)2Cl3 (IrCl3 as a triplet)", "note": "Its own record has doubts.", "ωB97M-V": -117.9, "PW6B95-D3(BJ)": -122.9, "PBE0-D3(BJ)": -130.9, "r²SCAN-D4": -135.9}, {"member": "IrCl3 + SiH2Cl2 → Ir(SiH2Cl)Cl4 (IrCl3 as a triplet) (Ir(SiH2Cl)Cl4 as a triplet)", "note": "Its own record has doubts.", "ωB97M-V": -3.3, "PW6B95-D3(BJ)": -14.8, "PBE0-D3(BJ)": -18.2, "r²SCAN-D4": -24.9}], "agreement": {"margin": 4.0, "all methods": {"on_each_member's_sign": {"agree": 9, "disagree": 1, "too_close_to_tell": 1}, "on_each_pair's_order": {"agree": 44, "disagree": 3, "too_close_to_tell": 8}}, "PBE0-D3(BJ) against ωB97M-V": {"on_each_member's_sign": {"agree": 9, "disagree": 1, "too_close_to_tell": 1}, "on_each_pair's_order": {"agree": 49, "disagree": 0, "too_close_to_tell": 6}, "mean_difference": -16.7, "mean_absolute_difference_as_percent_of_the_mean_size": 47.7, "mean_absolute_difference_in_changes_between_members_as_percent_of_their_mean_size": 11.0}, "r²SCAN-D4 against ωB97M-V": {"on_each_member's_sign": {"agree": 9, "disagree": 1, "too_close_to_tell": 1}, "on_each_pair's_order": {"agree": 44, "disagree": 1, "too_close_to_tell": 10}, "mean_difference": -32.8, "mean_absolute_difference_as_percent_of_the_mean_size": 94.0, "mean_absolute_difference_in_changes_between_members_as_percent_of_their_mean_size": 27.6}, "PW6B95-D3(BJ) against ωB97M-V": {"on_each_member's_sign": {"agree": 7, "disagree": 1, "too_close_to_tell": 1}, "on_each_pair's_order": {"agree": 33, "disagree": 0, "too_close_to_tell": 3}, "mean_difference": -8.58, "mean_absolute_difference_as_percent_of_the_mean_size": 24.3, "mean_absolute_difference_in_changes_between_members_as_percent_of_their_mean_size": 10.8}}}]}